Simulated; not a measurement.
{"formula": "La3AgSi2", "space_group": "Pnma", "property": "Bader charges", "method": {"name": "r²SCAN, with Bader's analysis of the density", "program": "our DFT code", "known_error": "In our tests on over 100 crystals, our DFT code's and VASP's mean charges of an element differed by 0.01 e in the median, and by about 0.3 e at most, in perchlorates, where our DFT code's match a calculation with all the electrons."}, "notes": ["Sites are numbered by element in the order of the structure's list, and are given only where an element's atoms differ by 0.05 e or more.", "A Bader charge is not an oxidation state: in a salt it's usually smaller, and in an alloy it also counts how the atoms share the space.", "Our own script averages the atoms' charges, and gives any maximum of the density on a bond between two like atoms of a non-metal or metalloid to those atoms.", "Electrons between the atoms, as in an electride, count as an atom's unless the density has a maximum there.", "The remaining notes are on the crystal's structure and ground state.", "r²SCAN can give a metal moments that are too large, or that the real one lacks, and can choose the wrong order."], "values": {"mean_charges_e": {"La": 1.29, "Ag": -0.79, "Si": -1.55}, "charges_of_unlike_sites_e": {"La1": 1.32, "La2": 1.24, "La3": 1.32, "Si1": -1.72, "Si2": -1.38}, "mean_basin_volumes_Å3": {"La": 26.2, "Ag": 23.6, "Si": 31.8}}, "structure": {"cell": {"a": 12.249, "b": 4.448, "c": 12.178}, "sites": [["La", "4c", 0.0535, 0.25, 0.1236], ["La", "4c", 0.2014, 0.25, 0.8094], ["La", "4c", 0.3718, 0.25, 0.0656], ["Ag", "4c", 0.1284, 0.25, 0.3728], ["Si", "4c", 0.3105, 0.25, 0.4972], ["Si", "4c", 0.4768, 0.25, 0.8212]], "relaxed_in": "r²SCAN", "starting_structure": "a guess, made by putting other elements into a known structure and scaling its cell"}, "ground_state": {"method": "r²SCAN", "program": "our DFT code", "energy_above_hull_meV_per_atom": 34, "magnetic_order": "ferromagnetic"}, "run_times": {"this_property": ["Our DFT code, r²SCAN single point with Bader charges (24 atoms, 126 k-points, spin-polarised): 3.8 min on 16 vCPUs (Intel Xeon)."]}}